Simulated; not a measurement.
{"material": "I4/mmm Gd₂BiO₂(103) on P2₁2₁2₁ BaGeO₃(001)", "family": "metals on semiconductors and insulators", "design": {"substrate": "BaGeO3", "film": "Gd2BiO2", "fit": 1}, "method": "One abrupt interface between two stoichiometric slabs in vacuum, at 0 K, with the film strained to the substrate. Indices are on the axes of each space group's standard setting. Each crystal was relaxed beforehand in r²SCAN+rVV10 in VASP. The learned potential PET-MAD ranked its faces and endings, and with D3 chose the arrangement, and but for magnetic metals and some other magnets set the film's thinning and inner displacements and each slab's far face, which DFT holds as they are. r²SCAN+rVV10 in our DFT code (PAW, 480 eV, dipole correction) relaxed up to 6 Å on each side of the interface, and the same atoms of each slab alone, for up to three pairs of endings. The values are those of the pair with the highest work of separation less the cost of its two cuts, which is the potential's less what the bare slabs gain in DFT. Band edges are those of the unstrained bulk crystals in HSE06, plus any spin–orbit shift from r²SCAN in VASP, lined up by the atoms' potentials in each slab's middle, and followed to the interface along any field there.", "check_against_measurements": {"summary": "The barriers were compared with published measurements on 249 pairs, whatever face was measured and with a pair's two barriers related by its measured gap, and were 0.45 eV off for electrons and 0.53 for holes (root mean square), with the largest misses on wide gaps. Their differences between two substrates under one metal beat predicting none, though for electrons only narrowly without the gaps of over 5 eV, but those between two metals on one substrate didn't: they were 0.44 eV off against 0.38, though 70% of those measured at 0.2 eV or more had the right sign. The works were compared with those of 62 pairs, mostly from liquid drops on ceramics or glass and then raised by 28% (the median by which the solid metals' calculated surface energies exceed their liquids' measured surface tensions), and were 0.76 J/m² too high on average, most of all on nitrides, SiC and diamond, and their differences were worse than predicting none (1.04 against 0.54 J/m²). The dipole is unchecked. Where two metals' barriers were calculated to differ by 0.65 eV or more, the measured difference was typically a third of that, so a ranking of metals is the calculation's, and may not hold in real contacts. The 25 electron barriers that were calculated at 0.6 eV or less, with 1.5 eV or more for holes, were 0.5 eV too low on average. About a fifth of the library was added after this comparison: most of its magnets, ordered alloys and semimetals, every crystal of over 24 atoms, and those with Pr, Nd or a noble gas. Eleven electron barriers with those metals, seven of them Cr's, were then 0.77 eV off, or 0.43 without Cr on BN, which was 2.2 eV too low. Three more were stopped unfinished.", "properties": {"electron barrier": {"bar": "missed, with an error in a change of substrate of 0.63 eV, against a bar of 0.40 and 1.31 for predicting no change", "least_change_taken_as_resolved": "0.65 eV"}, "hole barrier": {"bar": "missed, with an error in a change of substrate of 0.80 eV, against a bar of 0.40 and 1.71 for predicting no change", "least_change_taken_as_resolved": "0.8 eV"}}, "failed": {"a barrier's change between two metals on one substrate": "an error of 0.44 eV, against a bar of 0.40 and 0.38 for predicting no change", "work of separation": "an error in a change of 1.04 J/m², against a bar of 0.45 and 0.54 for predicting no change"}}, "known_limit": "Against measurements of liquid metals on crystals with a gap, this method's works of separation did worse than predicting no change. They are those of ideal, clean faces, and can be many times the measured ones, above all on diamond, SiC and nitrides. Where our DFT code holds a lanthanide's 4f shell in the core, it uses pslibrary's PAW files with an added f projector. That projector was set by agreement with VASP, so a repeat in VASP isn't wholly independent.", "warnings": ["The 4f electrons of Gd are held in the core, as for a trivalent atom, by pslibrary's PAW files with an added f projector that was set by agreement with VASP.", "Nothing tests how far the two crystals would react in time, or whether this interface could be grown. Other faces, endings or oxygen contents can give very different values."], "caution": "Some of these results are doubtful; see the notes after them.", "substrate": {"formula": "BaGeO3", "space_group": "P2_12_12_1", "lattice_lengths_A": [4.594, 5.7, 12.793], "face": "(001)", "cells_in_the_ending": 1, "outer_planes_before_relaxing": "O, Ba at 0.5 Å, GeO at 1.2 Å, O at 1.6 Å", "on_the_relaxed_bare_face": "each element's outermost atom lies at a depth of 0.0 Å for O, 0.4 Å for Ba and 1.1 Å for Ge", "hse06_gap_eV": 5.51, "r2scan_rvv10_gap_without_spin_orbit_coupling_eV": 4.32, "spin_orbit_coupling_included": true, "bare_ionisation_energy_eV": 6.62, "bare_electron_affinity_eV": 1.11}, "film": {"formula": "Gd2BiO2", "space_group": "I4/mmm", "lattice_lengths_A": [3.882, 3.882, 13.511], "face": "(103)", "cells_in_the_ending": 1, "outer_planes_before_relaxing": "O, Gd₂Bi at 0.7 Å, O at 1.5 Å, O at 2.9 Å", "on_the_relaxed_bare_face": "each element's outermost atom lies at a depth of 0.0 Å for O, 0.6 Å for Bi and 0.7 Å for Gd", "note": "The lattice lengths are the unstrained crystal's, and the bare levels the strained film's.", "bare_work_function_eV": 3.85}, "fit": "3 cells of Gd₂BiO₂(103) on 4 of BaGeO₃(001), with [3-3-1] along [210], in 104.7 Å² and 180 atoms; the film is strained by +3.0% and −2.1% in the plane and −0.2% along its normal", "values": {"electron_barrier_eV": 0.06, "hole_barrier_eV": 5.44, "work_of_separation_J_per_m2": 0.94, "shortest_distance_across_A": 2.35, "interface_dipole_eV": 2.68}, "standard_errors": {"electron_barrier_eV": 0.2, "hole_barrier_eV": 0.2, "interface_dipole_eV": 0.2}, "definitions": {"electron_barrier_eV": "The substrate's conduction edge less the Fermi level.", "hole_barrier_eV": "The Fermi level less the substrate's valence edge.", "work_of_separation_J_per_m2": "The energy to part the interface into two relaxed slabs, with the film still strained.", "shortest_distance_across_A": "The shortest distance between an atom of the substrate and one of the film.", "interface_dipole_eV": "How far joining raises the film's levels against the substrate's, from where a common vacuum level puts them.", "standard_errors": "Rough allowances for tied endings, a field in a slab, charge in r²SCAN's bands or a semimetal's gap on the k-mesh. They aren't statistical, and leave out the method's own error."}, "search": ["the learned potential PET-MAD, with D3's dispersion, relaxed 32 placings, and has a work of separation of 1.25 J/m² for this one", "BaGeO₃ ends, before relaxing and in one cell of its face, in O, Ba at 0.5 Å, GeO at 1.2 Å, O at 1.6 Å", "Gd₂BiO₂ ends, before relaxing and in one cell of its face, in O, Gd₂Bi at 0.7 Å, O at 1.5 Å, O at 2.9 Å", "the potential has no spin, and was given Y in place of Gd"], "other_endings": [], "bonding": "shortest distance across 2.35 Å (Gd–O, the film's atom first); contacts within 1.17 times their covalent radii and 0.7 Å of both atoms' shortest: Gd–O 6.7 per nm² at 2.35–2.83 Å, O–Ba 1.9 per nm² at 2.48–2.57 Å, Bi–Ba 1.9 per nm² at 3.27–3.40 Å", "structure": {"cell_A": [[9.187, 5.7, 0.0], [-9.187, 5.7, 0.0], [0.0, 0.0, 43.2]], "symbols": "O Ba O Ge O O Ge O Ba O O Ba O Ge O O Ge O Ba O O Ba O Ge O O Ge O Ba O O Ba O Ge O O Ge O Ba O O Ba O Ge O O Ge O Ba O O Ba O Ge O O Ge O Ba O O Ba O Ge O O Ge O Ba O O Ba O Ge O O Ge O Ba O O Ba O Ge O O Ge O Ba O O Ba O Ge O O Ge O Ba O O Ba O Ge O O Ge O Ba O O Ba O Ge O O Ge O Ba O O Gd Bi Gd O O Gd Bi Gd O O Gd Bi Gd O O Gd Bi Gd O O Gd Bi Gd O O Gd Bi Gd O O Gd Bi Gd O O Gd Bi Gd O O Gd Bi Gd O O Gd Bi Gd O O Gd Bi Gd O O Gd Bi Gd O", "substrate_atoms": 120, "positions_from_the_learned_potential_A": [[5.67, 5.24, 7.09], [-1.29, 6.71, 7.49], [-3.52, 8.0, 8.02], [5.38, 3.98, 8.21], [-1.01, 9.71, 8.54], [5.88, 4.43, 9.91], [-1.53, 10.26, 10.17], [-1.24, 6.27, 10.26], [-3.6, 7.5, 10.98], [-1.19, 9.2, 11.48], [-3.42, 6.34, 13.35], [-1.04, 10.37, 13.83], [-3.4, 9.15, 14.48], [-3.11, 7.45, 14.63], [-1.32, 7.35, 14.95], [-3.62, 6.9, 16.27], [-0.81, 6.8, 16.59], [8.09, 5.1, 16.74], [5.85, 3.88, 17.39], [-1.13, 7.91, 17.87], [5.75, 4.96, 19.96], [-1.21, 6.62, 20.11], [-3.72, 7.84, 20.83], [5.33, 3.83, 21.18], [-0.8, 9.08, 21.54], [6.03, 4.09, 22.82], [-1.38, 10.0, 22.97], [-1.32, 5.76, 24.18], [-3.63, 6.96, 23.39], [-0.93, 9.22, 24.42], [1.08, 5.24, 7.09], [-5.88, 6.71, 7.49], [1.07, 2.3, 8.02], [0.78, 3.98, 8.21], [3.58, 4.01, 8.54], [1.28, 4.43, 9.91], [3.06, 4.56, 10.17], [-5.83, 6.27, 10.26], [1.0, 1.8, 10.98], [3.4, 3.5, 11.48], [-8.02, 6.34, 13.35], [3.55, 4.67, 13.83], [1.2, 3.45, 14.48], [1.49, 1.75, 14.63], [-5.92, 7.35, 14.95], [0.98, 1.2, 16.27], [-5.4, 6.8, 16.59], [3.49, 5.1, 16.74], [1.26, 3.88, 17.39], [3.47, 2.21, 17.87], [1.09, 4.9, 19.98], [-5.97, 6.59, 20.03], [1.13, 2.18, 21.14], [0.81, 3.87, 21.34], [3.67, 4.27, 21.74], [1.38, 4.38, 23.0], [3.11, 4.21, 23.47], [-5.7, 5.57, 24.45], [0.99, 1.31, 23.84], [3.4, 2.72, 24.3], [-8.11, 5.24, 7.09], [3.3, 6.71, 7.49], [1.07, 8.0, 8.02], [0.78, 9.69, 8.21], [-5.61, 4.01, 8.54], [1.28, 10.13, 9.91], [-6.13, 4.56, 10.17], [3.35, 6.27, 10.26], [1.0, 7.5, 10.98], [3.4, 9.2, 11.48], [1.17, 6.34, 13.35], [-5.63, 4.67, 13.83], [1.2, 9.15, 14.48], [1.49, 7.45, 14.63], [3.27, 7.35, 14.95], [0.98, 6.9, 16.27], [3.78, 6.8, 16.59], [-5.69, 5.1, 16.74], [1.26, 9.58, 17.39], [3.47, 7.91, 17.87], [1.1, 10.54, 19.94], [3.37, 6.48, 19.97], [1.49, 7.75, 21.12], [0.97, 9.39, 21.22], [-5.45, 4.37, 21.66], [1.43, 10.04, 22.86], [-6.02, 4.23, 23.37], [3.47, 5.65, 24.36], [1.01, 7.14, 23.88], [3.45, 8.51, 24.31], [-3.52, 5.24, 7.09], [-1.29, 1.01, 7.49], [-3.52, 2.3, 8.02], [-3.81, 3.98, 8.21], [-1.01, 4.01, 8.54], [-3.31, 4.43, 9.91], [-1.53, 4.56, 10.17], [7.95, 6.27, 10.26], [5.59, 7.5, 10.98], [-1.19, 3.5, 11.48], [5.76, 6.34, 13.35], [-1.04, 4.67, 13.83], [-3.4, 3.45, 14.48], [6.08, 7.45, 14.63], [-1.32, 1.65, 14.95], [5.57, 6.9, 16.27], [-0.81, 1.1, 16.59], [-1.1, 5.1, 16.74], [-3.34, 3.88, 17.39], [-1.13, 2.21, 17.87], [-3.38, 5.04, 19.93], [-1.2, 0.91, 20.11], [5.57, 7.93, 20.81], [-3.76, 3.91, 21.17], [-0.91, 4.16, 21.77], [-3.24, 4.2, 22.88], [-1.54, 4.17, 23.49], [8.07, 5.97, 22.65], [5.62, 6.98, 23.37], [-1.26, 2.64, 24.26], [6.51, 5.93, 36.11], [8.58, 5.93, 35.27], [2.54, 5.93, 35.38], [5.68, 4.02, 35.38], [-1.44, 9.73, 34.59], [-0.17, 0.23, 33.14], [1.98, 4.02, 32.46], [5.06, 5.94, 32.52], [-0.99, 9.73, 32.36], [1.13, 5.92, 31.69], [2.59, 4.01, 30.34], [4.66, 4.01, 29.52], [7.62, 6.0, 29.53], [1.78, 5.92, 29.6], [3.83, 5.93, 28.79], [5.01, 4.01, 27.23], [-2.08, 9.69, 26.32], [-8.58, 5.87, 27.12], [4.19, 5.91, 26.58], [6.29, 5.96, 25.68], [-2.68, 7.83, 36.11], [-0.61, 7.83, 35.27], [2.54, 2.13, 35.38], [-3.5, 5.92, 35.38], [-1.44, 5.93, 34.59], [-0.17, 7.83, 33.14], [-7.21, 5.92, 32.46], [-4.13, 7.84, 32.52], [-0.99, 5.93, 32.36], [1.13, 2.12, 31.69], [-6.66, 5.93, 30.3], [-4.6, 5.92, 29.48], [-1.69, 7.76, 29.66], [1.68, 2.14, 29.55], [-5.45, 7.84, 28.76], [-4.26, 5.94, 27.25], [-2.15, 5.91, 26.47], [0.62, 7.61, 27.18], [-5.11, 7.84, 26.56], [-3.05, 7.77, 25.72], [-2.68, 4.03, 36.11], [-0.61, 4.03, 35.27], [2.54, 9.73, 35.38], [5.68, 7.82, 35.38], [-1.44, 2.13, 34.59], [-0.17, 4.03, 33.14], [1.98, 7.82, 32.46], [-4.13, 4.04, 32.52], [-0.99, 2.13, 32.36], [1.13, 9.72, 31.69], [2.58, 7.84, 30.33], [4.65, 7.86, 29.49], [-1.58, 4.02, 29.54], [1.69, 9.72, 29.55], [-5.46, 4.02, 28.71], [4.99, 7.83, 27.22], [-2.08, 2.2, 26.46], [0.74, 4.3, 27.01], [-5.06, 4.04, 26.45], [-2.99, 4.06, 25.76]], "relaxed_positions_A": [[5.67, 5.24, 7.09], [-1.29, 6.71, 7.49], [-3.52, 8.0, 8.02], [5.38, 3.98, 8.21], [-1.01, 9.71, 8.54], [5.88, 4.43, 9.91], [-1.53, 10.26, 10.17], [-1.24, 6.27, 10.26], [-3.6, 7.5, 10.98], [-1.19, 9.2, 11.48], [-3.42, 6.34, 13.35], [-1.04, 10.37, 13.83], [-3.4, 9.15, 14.48], [-3.11, 7.45, 14.63], [-1.32, 7.35, 14.95], [-3.62, 6.9, 16.27], [-0.81, 6.8, 16.59], [8.09, 5.1, 16.74], [5.85, 3.88, 17.39], [-1.13, 7.91, 17.87], [5.73, 4.97, 19.83], [-1.2, 6.65, 20.18], [-3.64, 7.87, 20.75], [5.36, 3.85, 21.09], [-0.84, 9.24, 21.41], [6.02, 4.2, 22.71], [-1.38, 10.06, 22.93], [-1.3, 5.8, 24.11], [-3.53, 7.07, 23.42], [-1.02, 9.15, 24.32], [1.08, 5.24, 7.09], [-5.88, 6.71, 7.49], [1.07, 2.3, 8.02], [0.78, 3.98, 8.21], [3.58, 4.01, 8.54], [1.28, 4.43, 9.91], [3.06, 4.56, 10.17], [-5.83, 6.27, 10.26], [1.0, 1.8, 10.98], [3.4, 3.5, 11.48], [-8.02, 6.34, 13.35], [3.55, 4.67, 13.83], [1.2, 3.45, 14.48], [1.49, 1.75, 14.63], [-5.92, 7.35, 14.95], [0.98, 1.2, 16.27], [-5.4, 6.8, 16.59], [3.49, 5.1, 16.74], [1.26, 3.88, 17.39], [3.47, 2.21, 17.87], [1.08, 4.93, 19.89], [-5.95, 6.62, 20.12], [1.1, 2.21, 21.0], [0.8, 3.9, 21.26], [3.67, 4.2, 21.61], [1.41, 4.39, 22.89], [3.14, 4.25, 23.37], [-5.66, 5.69, 24.17], [1.03, 1.4, 23.82], [3.48, 2.77, 24.19], [-8.11, 5.24, 7.09], [3.3, 6.71, 7.49], [1.07, 8.0, 8.02], [0.78, 9.69, 8.21], [-5.61, 4.01, 8.54], [1.28, 10.13, 9.91], [-6.13, 4.56, 10.17], [3.35, 6.27, 10.26], [1.0, 7.5, 10.98], [3.4, 9.2, 11.48], [1.17, 6.34, 13.35], [-5.63, 4.67, 13.83], [1.2, 9.15, 14.48], [1.49, 7.45, 14.63], [3.27, 7.35, 14.95], [0.98, 6.9, 16.27], [3.78, 6.8, 16.59], [-5.69, 5.1, 16.74], [1.26, 9.58, 17.39], [3.47, 7.91, 17.87], [1.13, 10.59, 19.83], [3.37, 6.53, 20.06], [1.37, 7.78, 20.96], [0.94, 9.45, 21.12], [-5.46, 4.25, 21.51], [1.44, 10.08, 22.73], [-6.0, 4.27, 23.24], [3.52, 5.73, 24.17], [1.03, 7.12, 23.84], [3.45, 8.57, 24.21], [-3.52, 5.24, 7.09], [-1.29, 1.01, 7.49], [-3.52, 2.3, 8.02], [-3.81, 3.98, 8.21], [-1.01, 4.01, 8.54], [-3.31, 4.43, 9.91], [-1.53, 4.56, 10.17], [7.95, 6.27, 10.26], [5.59, 7.5, 10.98], [-1.19, 3.5, 11.48], [5.76, 6.34, 13.35], [-1.04, 4.67, 13.83], [-3.4, 3.45, 14.48], [6.08, 7.45, 14.63], [-1.32, 1.65, 14.95], [5.57, 6.9, 16.27], [-0.81, 1.1, 16.59], [-1.1, 5.1, 16.74], [-3.34, 3.88, 17.39], [-1.13, 2.21, 17.87], [-3.36, 5.03, 19.84], [-1.2, 0.9, 20.15], [5.65, 7.92, 20.75], [-3.72, 3.91, 21.1], [-0.91, 4.19, 21.73], [-3.24, 4.26, 22.8], [-1.55, 4.21, 23.48], [8.09, 6.03, 22.67], [5.68, 7.07, 23.42], [-1.25, 2.68, 24.21], [6.45, 5.94, 36.14], [8.53, 5.93, 35.31], [2.48, 5.94, 35.41], [5.63, 4.03, 35.41], [-1.5, 9.74, 34.62], [-0.22, 0.23, 33.17], [1.93, 4.03, 32.49], [5.01, 5.95, 32.55], [-1.05, 9.74, 32.39], [1.08, 5.93, 31.72], [2.48, 4.02, 30.32], [4.59, 4.03, 29.52], [7.46, 5.95, 29.66], [1.62, 5.92, 29.56], [3.73, 5.94, 28.76], [5.02, 4.04, 27.22], [-2.04, 9.71, 26.36], [-8.49, 5.91, 26.99], [4.13, 5.92, 26.54], [6.3, 5.99, 25.66], [-2.73, 7.84, 36.14], [-0.66, 7.83, 35.31], [2.48, 2.14, 35.41], [-3.56, 5.93, 35.41], [-1.5, 5.94, 34.62], [-0.22, 7.83, 33.17], [-7.26, 5.93, 32.49], [-4.18, 7.85, 32.55], [-1.05, 5.94, 32.39], [1.08, 2.13, 31.72], [-6.76, 5.94, 30.29], [-4.66, 5.92, 29.48], [-1.69, 7.78, 29.62], [1.53, 2.15, 29.52], [-5.53, 7.85, 28.74], [-4.28, 5.94, 27.24], [-2.11, 5.92, 26.55], [0.74, 7.66, 27.06], [-5.15, 7.87, 26.54], [-3.03, 7.77, 25.74], [-2.73, 4.04, 36.14], [-0.66, 4.03, 35.31], [2.48, 9.74, 35.41], [5.63, 7.83, 35.41], [-1.5, 2.13, 34.62], [-0.22, 4.03, 33.17], [1.93, 7.83, 32.49], [-4.18, 4.05, 32.55], [-1.05, 2.14, 32.39], [1.08, 9.73, 31.72], [2.48, 7.84, 30.32], [4.57, 7.87, 29.48], [-1.66, 4.09, 29.58], [1.55, 9.73, 29.52], [-5.55, 4.03, 28.68], [4.98, 7.86, 27.2], [-2.03, 2.23, 26.53], [0.91, 4.32, 26.75], [-5.12, 4.05, 26.41], [-2.99, 4.08, 25.71]], "largest_force_eV_per_A": 0.176}, "notes_on_the_results": {"warnings": ["The Fermi level has reached r²SCAN's own conduction band, whose carriers hold it back, so the barriers are less sure. The edges are read just behind the relaxed atoms.", "The joined cell has rearranged, moving an atom of O in BaGeO₃ by 1.2 Å, and another search could end elsewhere.", "Relaxation hadn't settled in the joined cell (0.18 eV/Å)."]}, "run_times": ["structure search with the learned potential PET-MAD and D3 (180 atoms): 700 s on 16 vCPUs (AMD EPYC).", "r²SCAN+rVV10 potentials and edges of a bulk crystal in our DFT code (20 atoms): 19 s on 16 vCPUs (AMD EPYC).", "HSE06 band edges of a bulk crystal in our DFT code (20 atoms): 12 s on 60 vCPUs (AMD EPYC).", "r²SCAN+rVV10 relaxation of a slab in our DFT code, 4 runs (60 to 180 atoms): 285 to 5,000 s each on 16 vCPUs (Intel Xeon).", "r²SCAN+rVV10 single point of a slab in our DFT code (180 atoms): 1,730 s on 60 vCPUs (Intel Xeon).", "r²SCAN+rVV10 relaxation of a slab in our DFT code (120 atoms): 120 s on 16 vCPUs (Intel Xeon).", "r²SCAN+rVV10 single point of a slab in our DFT code (120 atoms): 228 s on 16 vCPUs (Intel Xeon).", "r²SCAN+rVV10 single point of a slab in our DFT code (60 atoms): 339 s on 16 vCPUs (Intel Xeon)."]}